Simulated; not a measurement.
{"formula": "BaSiB2Se6", "space_group": "P1", "property": "Bader charges", "method": {"name": "r²SCAN, with Bader's analysis of the density", "program": "our DFT code", "known_error": "In our tests on over 100 crystals, our DFT code's and VASP's mean charges of an element differed by 0.01 e in the median, and by about 0.3 e at most, in perchlorates, where our DFT code's match a calculation with all the electrons."}, "notes": ["Sites are numbered by element in the order of the structure's list, and are given only where an element's atoms differ by 0.05 e or more.", "A Bader charge is not an oxidation state: in a salt it's usually smaller, and in an alloy it also counts how the atoms share the space.", "Our own script averages the atoms' charges, and gives any maximum of the density on a bond between two like atoms of a non-metal or metalloid to those atoms.", "The remaining notes are on the crystal's structure and ground state.", "The gap in r²SCAN is typically 20 to 30% too narrow, by our tests."], "structure": {"cell": {"a": 6.141, "b": 6.246, "c": 6.328, "alpha": 102.12, "beta": 98.9, "gamma": 100.71}, "sites": [["Ba", "1a", 0, 0, 0], ["Si", "1a", 0.4552, 0.2033, 0.5976], ["B", "1a", 0.1884, 0.609, 0.4348], ["B", "1a", 0.6118, 0.468, 0.195], ["Se", "1a", 0.1268, 0.3177, 0.5481], ["Se", "1a", 0.3087, 0.5653, 0.1497], ["Se", "1a", 0.3971, 0.8675, 0.696], ["Se", "1a", 0.5681, 0.1563, 0.2666], ["Se", "1a", 0.7277, 0.4254, 0.895], ["Se", "1a", 0.8834, 0.7137, 0.3986]], "relaxed_in": "r²SCAN", "starting_structure": "a guess, made by putting other elements into another crystal's structure, and relaxing or resizing it with learned potentials"}, "values": {"mean_charges_e": {"Ba": 1.52, "Si": 2.16, "B": 0.8, "Se": -0.88}, "charges_of_unlike_sites_e": {"Se1": -0.98, "Se2": -0.69, "Se3": -0.98, "Se4": -0.97, "Se5": -0.96, "Se6": -0.69}, "mean_basin_volumes_Å3": {"Ba": 28.1, "Si": 8.7, "B": 7.0, "Se": 29.6}}, "ground_state": {"method": "r²SCAN", "program": "our DFT code", "energy_above_hull_meV_per_atom": 10, "magnetic_order": "none"}, "run_times": {"this_property": ["Our DFT code, r²SCAN single point with Bader charges (10 atoms, 180 k-points): 17 s on 16 vCPUs (AMD EPYC)."]}}